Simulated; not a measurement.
{"reaction": "Co(CO)3 + SiH2Cl2 → CoH(SiHCl2)(CO)3", "what": "Oxidative addition in the gas: the metal inserts into the Si–H bond of SiH2Cl2.", "about": "One reaction of two uncharged molecules in the gas. The first is a precursor for atomic layer or chemical vapour deposition, a fragment of one or the product of its earlier exchanges, and the other a co-reactant, etchant, by-product or radical that it may meet. Such reactions run where doses overlap, and are only analogues of those on a surface. The reaction was listed by rule, so the same pair may react faster in another way, and its molecules may never have been made. Each is taken as a monomer, though some, such as BH3 and many of Al's, dimerise. Formulas show which atoms are joined, and no multiple bonds.", "method": {"program": "PySCF 2.15.1, in Gaussian basis sets with density fitting. Elements beyond Kr have scalar-relativistic core potentials, and lighter ones no relativity.", "search": "The learned potential OrbMol-v2 searched each molecule's shapes, conformers and spins. It sought the path from random guesses with the bonds half made, and by drawing the free molecules together, and followed each saddle down on both sides. Isomers of one complex are taken to interconvert freely.", "structures": "The lowest few forms of each molecule and the lowest path's saddles were relaxed in ωB97X-D3(BJ), in def2-TZVP with def2-SVP on C and H. So were that path's intermediates, and the reactants' complex and the deepest one where the potential binds them by over 34 kJ/mol, in one whole spin. That functional also gave the harmonic vibrations (by finite differences), the dipoles, the Mayer bond orders and the Hirshfeld charges, whose free atoms are spherical, spin-restricted Hartree–Fock ones.", "energies": "Single points on those structures in def2-TZVPD, with no counterpoise correction. ωB97M-V is the main method, and each molecule has the spin that is lowest in it. Open shells are unrestricted, and so is a singlet saddle, pair's complex or molecule with a partly filled d shell, where ωB97X-D3(BJ) finds that lower. Those states were tested for stability only in that functional, from which the others start. The d⁰ molecules of Cr, Ru and Os were tested too, unless a doubt says otherwise, but are taken as open shells only where all four functionals prefer that by 8 kJ/mol or more, since exact exchange favours it. Other singlet molecules are restricted and untested. r²SCAN has no exact exchange, and usually puts barriers too low. Spin–orbit coupling is left out, but for the levels of free O, OH and halogen atoms, which are from separate first-order PBE0 runs in our DFT code.", "thermal_terms": "Ideal gases at 1 bar, of rigid rotors with unscaled harmonic vibrations, each in one conformer. The entropy of modes under about 100 cm⁻¹ is damped by Grimme's formula. All the methods share these terms.", "rates": "Transition-state theory from the free reactants over each saddle, with Eckart's tunnelling. That is in series with their meeting, as hard spheres 5 Å across, and with the products' parting, by detailed balance with such a meeting (or for a single product, with its falling apart at kT/h). They're forward rates, in the limit of high pressure, with any complex in a steady state. An error of 10 kJ/mol changes one eightfold at 300 °C. The shared entropies' error can be tenfold too, and isn't in the spread."}, "known_errors": ["Against measurements on small molecules, ωB97M-V missed three of our five marks. Its reaction enthalpies are off by 7 kJ/mol on average (8%) in 27 cases with no transition metal, which passed, and by 20 (24%) in 14 with one, which missed. Its 16 rates of abstraction are off threefold on average, which passed. Its 12 other rates are off twentyfold, and their changes between like cases by 106%, which missed. The worst are its only two of transition metals: Ti(NMe2)4 with NH3 is ten million times too slow, for no known reason, and Fe(CO)4 with H2, which changes spin, 20,000 times too fast. Its 20 activation energies are off by 7 kJ/mol (42%), which missed. In that order CCSD(T), which lacks that Ti case, is off by 6%, 16%, elevenfold, eightfold and 21%. Four more cases have no calculated rate. Nearly all the rates are of silanes and germanes, and none is of Mo, W, Ru, Rh or Ir, nor of an exchange between centres, a silylation, an addition to an oxo or a transfer of O.", "In 47 random cases with a rate, most of them small, a separate search from other random starts gave one over ten times higher in 1 (2%), by 300,000 times, and over ten times lower in 2.", "DFT refines only the potential's lowest saddle for a stage, unless that fails. "], "molecules": {"Co(CO)3": {"spin": "doublet", "charges_e": ["Co +0.06"], "dipole_D": 0.0, "symmetry_number": 6}, "SiH2Cl2": {"spin": "singlet", "reacting_bonds": ["Si–H 1.47 Å, order 0.94"], "charges_e": ["Si +0.35"], "dipole_D": 1.23, "symmetry_number": 2}, "CoH(SiHCl2)(CO)3": {"spin": "doublet", "reacting_bonds": ["Co–Si 2.24 Å, order 0.76", "Co–H 1.53 Å, order 0.52"], "charges_e": ["Co -0.05"], "dipole_D": 2.93, "symmetry_number": 1}}, "the_parted_bond_in_the_product": "Si–H 1.82 Å, order 0.41", "reaction_enthalpy_at_298_K_kJ_mol": {"ωB97M-V": -62.4, "PW6B95-D3(BJ)": -52.4, "PBE0-D3(BJ)": -63.2, "r²SCAN-D4": -76.7, "range": "24.3 kJ/mol, 38% of their mean size", "signs": "agree"}, "of_which_zero_point_kJ_mol": 2.9, "reaction_entropy_at_298_K_J_mol_K": -158.5, "ωB97M-V_reaction_free_energy_at_1_bar_kJ_mol": {"100 °C": -2.4, "200 °C": 14.5, "300 °C": 31.2, "400 °C": 47.9}, "paths": [{"whole_spin": "doublet", "tries": 192, "path": "The lowest that one search found. A lower one may exist.", "another_search": "Those tries were in two searches, and the other's path is 1.8 powers of ten slower at 300 °C in ωB97M-V.", "stages": [{"no_barrier": "On the potential the free reactants can fall together into the product with no barrier. ωB97X-D3(BJ) single points at 27 places on that approach, from +33 to -58 kJ/mol over those molecules in their lowest spins, show none over 4 kJ/mol, though one between two of them wouldn't show, and that functional and basis tend to bind more than ωB97M-V does."}], "lowest_complexes_found": [{"what": "an intermediate with both the old and the new bonds, off the path that was found", "enthalpy_over_the_free_reactants_at_298_K_kJ_mol": {"ωB97M-V": -40.1, "PW6B95-D3(BJ)": -34.8, "PBE0-D3(BJ)": -45.2, "r²SCAN-D4": -60.9, "range": "26.1 kJ/mol, 58% of their mean size", "signs": "agree"}, "entropy_at_298_K_J_mol_K": -163.5, "parting": ["Si–H 1.66 Å, order 0.50"], "forming": ["Co–Si 2.32 Å, order 0.65", "Co–H 1.57 Å, order 0.45"], "charge_on_the_first_reactants_atoms_e": 0.12, "spin_on_them": 1.0}, {"what": "the reactants' complex", "enthalpy_over_the_free_reactants_at_298_K_kJ_mol": {"ωB97M-V": -37.8, "PW6B95-D3(BJ)": -31.8, "PBE0-D3(BJ)": -34.3, "r²SCAN-D4": -44.6, "range": "12.8 kJ/mol, 34% of their mean size", "signs": "agree"}, "entropy_at_298_K_J_mol_K": -161.9, "parting": ["Si–H 1.47 Å, order 0.94"], "forming": ["Co–Si 2.28 Å, order 0.74", "Co–H 3.16 Å, order 0.00"], "other_bonds_between_the_two": ["Co–Cl 2.20 Å, order 0.76"], "charge_on_the_first_reactants_atoms_e": 0.27, "spin_on_them": 1.04}]}], "rates": {"caution": "Some of these results are doubtful; see the notes after them.", "no_saddle": "The methods enter only by the reaction's free energy, so their agreement says nothing of the rate's error.", "°C": [100, 200, 300, 400], "log10_rate_constant_cm3_per_molecule_and_s": {"ωB97M-V": [-9.5, -9.5, -9.6, -9.8], "PW6B95-D3(BJ)": [-9.5, -9.6, -9.9, -10.4], "PBE0-D3(BJ)": [-9.5, -9.5, -9.5, -9.8], "r²SCAN-D4": [-9.5, -9.5, -9.5, -9.5], "range": [0.0, 0.1, 0.4, 0.9]}, "ωB97M-V_log10_chance_per_collision": [0.0, 0.0, -0.1, -0.4], "ωB97M-V_limited_at_300_°C_by": "the reactants' meeting, so this is only a ceiling, and the need to line up can make the real rate far lower", "notes_on_the_results": {"caution": ["The other search's path has a saddle, whose enthalpy in ωB97M-V is -36 kJ/mol over the free reactants, and gives a log10 rate constant of -11.4 at 300 °C. The path here may go through as narrow a pass, whose entropy its ceiling leaves out, so the real rate may be as low as that."]}}, "doubts": ["A single product has to lose its energy in collisions, so at a reactor's low pressure the rate can be far lower, or the product may fall apart in another way.", "Some of these results are doubtful; see the notes after them."], "notes_on_the_results": {"doubts": ["The other search's path has a saddle, whose enthalpy in ωB97M-V is -36 kJ/mol over the free reactants, and gives a log10 rate constant of -11.4 at 300 °C. The path here may go through as narrow a pass, whose entropy its ceiling leaves out, so the real rate may be as low as that.", "In the product the parted bond is only 0.35 Å longer than it was, so some of it remains, as a bridge or as in a σ complex."]}, "run_times": ["search over shapes, conformers and spins, with the learned potential OrbMol-v2, 3 runs (5 to 12 atoms): 13 to 45 s each on 4 vCPUs (AMD EPYC, Intel Xeon).", "ωB97X-D3(BJ) relaxations and vibrations, and single points in four functionals, in PySCF, 2 runs (7 to 12 atoms): 1,132 to 2,267 s each on 16 vCPUs (AMD EPYC).", "ωB97X-D3(BJ) relaxations and vibrations, and single points in four functionals, in PySCF (5 atoms): 66 s on 4 vCPUs (AMD EPYC).", "search for a reaction's path, with the learned potential OrbMol-v2, 2 runs (12 atoms): 193 to 553 s each on 16 vCPUs (AMD EPYC, Intel Xeon).", "ωB97X-D3(BJ) single points along a path, in PySCF, 2 runs (12 atoms): 2,349 to 4,721 s each on 16 vCPUs (AMD EPYC).", "ωB97X-D3(BJ) saddle search and vibrations, and single points in four functionals, in PySCF (12 atoms): 13,192 s on 16 vCPUs (AMD EPYC).", "ωB97X-D3(BJ) relaxation of a complex, its vibrations, and single points in four functionals, in PySCF, 3 runs (12 atoms): 2,023 to 2,354 s each on 16 vCPUs (AMD EPYC)."]}